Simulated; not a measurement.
{"material": "Fm-3m SnTe(110) on P-31m BaSb₂O₆(10-11)", "family": "junctions of semiconductors and insulators", "design": {"substrate": "BaSb2O6", "film": "SnTe", "fit": 1}, "method": "One abrupt interface between two stoichiometric slabs in vacuum, at 0 K, with the film strained to the substrate. Indices are on the axes of each space group's standard setting. Each crystal was relaxed beforehand in r²SCAN+rVV10 in VASP. The learned potential PET-MAD ranked its faces and endings, and with D3 chose the arrangement, and but for magnetic metals and some other magnets set the film's thinning and inner displacements and each slab's far face, which DFT holds as they are. r²SCAN+rVV10 in our DFT code (PAW, 480 eV, dipole correction) relaxed up to 6 Å on each side of the interface, and the same atoms of each slab alone, for up to three pairs of endings. The values are those of the pair with the highest work of separation less the cost of its two cuts, which is the potential's less what the bare slabs gain in DFT. Band edges are those of the unstrained bulk crystals in HSE06, plus any spin–orbit shift, lined up by the atoms' potentials in each slab's middle, and followed to the interface along any field there. The spin–orbit shifts of SnTe are HSE06's own, on that build. They're how far the whole zone's edges move, against the mean potential, when the coupling is turned on. The spin–orbit shifts of BaSb₂O₆ are from r²SCAN in VASP.", "check_against_measurements": {"summary": "The valence offsets were compared with published measurements on 103 pairs, whatever face was measured, and the conduction offsets on 40, many of them derived from measured gaps. They were 0.91 and 0.93 eV off (root mean square). Half of the valence offsets were within 0.38 eV, but 19 missed by over 1 eV, and the worst by 3.9 eV. Sorted afterwards, those with a face that is said to be made neutral by a partly filled plane, or with a warning of a field, did no better than predicting no change, and those with a gap of over 6 eV were about 1.2 eV off. The work and the dipole are unchecked. About a fifth of the library was added after this comparison: most of its magnets, ordered alloys and semimetals, every crystal of over 24 atoms, and those with Pr, Nd or a noble gas.", "properties": {"valence offset": {"bar": "missed, with a mean error in a change of 0.92 eV, against a bar of 0.35 and 1.76 for predicting no change", "least_change_taken_as_resolved": "0.95 eV"}, "conduction offset": {"bar": "missed, with a mean error in a change of 0.70 eV, against a bar of 0.35 and 1.42 for predicting no change", "least_change_taken_as_resolved": "0.95 eV"}}}, "known_limit": "Our DFT code often warns that a k-mesh, which is shifted off Γ, lacks the crystal's symmetry. For 107 bulk crystals with that warning, the HSE06 gaps were within 0.1 eV of VASP's. Its effect on the slabs is untested.", "warnings": ["Nothing tests how far the two crystals would react in time, or whether this interface could be grown. Other faces, endings or oxygen contents can give very different values."], "caution": "Some of these results are doubtful; see the notes after them.", "substrate": {"formula": "BaSb2O6", "space_group": "P-31m", "lattice_lengths_A": [5.313, 5.313, 5.758], "face": "(10-11)", "cells_in_the_ending": 1, "outer_planes_before_relaxing": "O₂, Sb at 0.5 Å, BaO at 1.0 Å, O at 1.4 Å", "on_the_relaxed_bare_face": "each element's outermost atom lies at a depth of 0.0 Å for O, 0.7 Å for Sb and 1.0 Å for Ba", "hse06_gap_eV": 4.86, "r2scan_rvv10_gap_without_spin_orbit_coupling_eV": 3.77, "spin_orbit_coupling_included": true, "bare_ionisation_energy_eV": 8.55, "bare_electron_affinity_eV": 3.69}, "film": {"formula": "SnTe", "space_group": "Fm-3m", "lattice_lengths_A": [6.337, 6.337, 6.337], "face": "(110)", "cells_in_the_ending": 1, "outer_planes_before_relaxing": "SnTe, SnTe at 2.2 Å", "on_the_relaxed_bare_face": "each element's outermost atom lies at a depth of 0.0 Å for Te and 0.1 Å for Sn", "note": "The lattice lengths are the unstrained crystal's, and the bare levels the strained film's.", "hse06_gap_eV": null, "r2scan_rvv10_gap_without_spin_orbit_coupling_eV": 0.06, "spin_orbit_coupling_included": true, "bare_ionisation_energy_eV": null, "bare_electron_affinity_eV": null}, "fit": "4 cells of SnTe(110) on 3 of BaSb₂O₆(10-11), with [1-1-2] along [2-1-1-3], in 117.5 Å² and 242 atoms; the film is strained by +2.7% and +0.7% in the plane and −1.1% along its normal", "values": {"valence_offset_eV": null, "conduction_offset_eV": null, "work_of_separation_J_per_m2": 0.46, "shortest_distance_across_A": 2.08, "interface_dipole_eV": -0.25, "alignment": null}, "standard_errors": {}, "definitions": {"valence_offset_eV": "The film's valence edge less the substrate's.", "conduction_offset_eV": "The film's conduction edge less the substrate's.", "work_of_separation_J_per_m2": "The energy to part the interface into two relaxed slabs, with the film still strained.", "shortest_distance_across_A": "The shortest distance between an atom of the substrate and one of the film.", "interface_dipole_eV": "How far joining raises the film's levels against the substrate's, from where a common vacuum level puts them."}, "search": ["the learned potential PET-MAD, with D3's dispersion, relaxed 32 placings, and has a work of separation of 0.46 J/m² for this one", "BaSb₂O₆ ends, before relaxing and in one cell of its face, in O₂, Sb at 0.5 Å, BaO at 1.0 Å, O at 1.4 Å", "SnTe ends, before relaxing and in one cell of its face, in SnTe, SnTe at 2.2 Å"], "other_endings": [], "bonding": "shortest distance across 2.08 Å (Sn–O, the film's atom first); contacts within 1.17 times their covalent radii and 0.7 Å of both atoms' shortest: Sn–O 2.6 per nm² at 2.08–2.32 Å, Te–Sb 0.9 per nm² at 2.93 Å, Sn–Sb 0.9 per nm² at 3.04 Å, Te–Ba 0.9 per nm² at 3.60 Å", "structure": {"cell_A": [[2.657, 7.371, 0.0], [-13.284, 7.371, 0.0], [0.0, 0.0, 56.0]], "symbols": "O O Sb O Ba O Sb O O O O Sb O Ba O Sb O O O O Sb O Ba O Sb O O O O Sb O Ba O Sb O O O O Sb O Ba O Sb O O O O Sb O Ba O Sb O O O O Sb O Ba O Sb O O O O Sb O Ba O Sb O O O O Sb O Ba O Sb O O O O Sb O Ba O Sb O O O O Sb O Ba O Sb O O O O Sb O Ba O Sb O O O O Sb O Ba O Sb O O O O Sb O Ba O Sb O O O O Sb O Ba O Sb O O O O Sb O Ba O Sb O O O O Sb O Ba O Sb O O O O Sb O Ba O Sb O O Sn Te Sn Te Sn Te Sn Te Sn Te Sn Te Sn Te Sn Te Sn Te Sn Te Sn Te Sn Te Sn Te Sn Te Sn Te Sn Te Sn Te Sn Te Sn Te Sn Te Sn Te Sn Te Sn Te Sn Te Sn Te Sn Te Sn Te Sn Te Sn Te Sn Te Sn Te Sn Te Sn Te Sn Te Sn Te Sn Te Sn Te Sn Te Sn Te Sn Te", "substrate_atoms": 162, "positions_from_the_learned_potential_A": [[-6.38, 11.77, 6.82], [-7.58, 9.02, 6.79], [-7.93, 10.71, 7.5], [-8.96, 12.43, 7.53], [-5.44, 7.72, 7.82], [-4.34, 10.11, 8.33], [-7.97, 4.48, 8.48], [-8.58, 6.35, 8.94], [-6.91, 10.83, 9.17], [-6.32, 7.47, 10.33], [-7.32, 4.65, 10.37], [-7.97, 6.46, 10.85], [-3.67, 8.14, 11.19], [-8.01, 10.63, 11.53], [-9.61, 5.73, 11.76], [-5.31, 7.42, 12.07], [-5.93, 9.25, 12.57], [-9.61, 13.77, 12.59], [-8.99, 10.35, 13.95], [-4.7, 7.5, 13.97], [-5.31, 9.33, 14.47], [-6.33, 11.02, 14.78], [-7.97, 6.12, 15.07], [-6.95, 8.6, 15.35], [-7.97, 10.29, 15.67], [-8.58, 12.12, 16.16], [-4.29, 9.27, 16.18], [-8.99, 5.85, 17.55], [-7.36, 10.37, 17.56], [-7.97, 12.2, 18.06], [-11.65, 6.52, 18.38], [-5.31, 9.0, 18.66], [-6.95, 4.1, 18.94], [-7.97, 5.79, 19.26], [-3.27, 7.62, 19.76], [-6.95, 12.14, 19.78], [-6.33, 8.73, 21.14], [-10.01, 13.24, 21.16], [-7.97, 7.71, 21.66], [-3.68, 9.39, 22.0], [-7.93, 11.86, 22.19], [-9.59, 6.99, 22.6], [-5.31, 8.65, 22.86], [-5.9, 10.48, 23.39], [-6.95, 7.62, 23.38], [-8.93, 11.67, 24.66], [-4.78, 8.66, 24.8], [-5.34, 10.53, 25.31], [-8.84, 4.94, 25.55], [-8.06, 7.4, 25.72], [-7.09, 9.99, 26.13], [-7.93, 11.84, 26.4], [-10.99, 6.3, 26.64], [-4.36, 10.34, 27.03], [-11.69, 11.77, 6.82], [0.39, 1.65, 6.79], [0.04, 3.34, 7.5], [-0.99, 5.06, 7.53], [-10.75, 7.72, 7.82], [-9.65, 10.11, 8.33], [-10.63, 11.86, 8.48], [2.05, 6.35, 8.94], [1.06, 3.46, 9.17], [-11.63, 7.47, 10.33], [-9.98, 12.02, 10.37], [-10.63, 13.83, 10.85], [-8.99, 8.14, 11.19], [-0.04, 3.26, 11.53], [1.02, 5.73, 11.76], [-10.63, 7.42, 12.07], [-11.24, 9.25, 12.57], [-1.64, 6.39, 12.59], [-1.02, 2.98, 13.95], [-10.01, 7.5, 13.97], [-10.63, 9.33, 14.47], [-11.65, 11.02, 14.78], [-10.63, 13.5, 15.07], [-12.26, 8.6, 15.35], [0.0, 2.92, 15.67], [-0.61, 4.75, 16.16], [-9.61, 9.27, 16.18], [1.64, 5.85, 17.55], [0.61, 3.0, 17.56], [-0.0, 4.83, 18.06], [-1.02, 6.52, 18.38], [-10.63, 9.0, 18.66], [-9.61, 11.47, 18.94], [-10.63, 13.16, 19.26], [-8.58, 7.62, 19.76], [1.02, 4.77, 19.78], [-11.65, 8.73, 21.14], [-2.04, 5.87, 21.16], [-0.0, 0.33, 21.66], [-8.98, 9.4, 21.97], [0.01, 4.52, 22.19], [1.01, 7.0, 22.55], [-10.62, 8.68, 22.84], [-11.23, 10.52, 23.29], [-12.26, 7.68, 23.39], [-1.18, 4.51, 24.69], [-10.0, 8.85, 24.76], [-10.57, 10.72, 25.15], [1.63, 5.01, 25.27], [-13.16, 7.42, 25.84], [-12.2, 10.04, 26.13], [0.01, 4.31, 26.22], [0.0, 5.91, 27.27], [-9.68, 10.87, 26.96], [-3.72, 4.4, 6.82], [-2.27, 9.02, 6.79], [-5.27, 3.34, 7.5], [-6.31, 5.06, 7.53], [-0.12, 7.72, 7.82], [-1.68, 2.74, 8.33], [-2.66, 4.48, 8.48], [-3.27, 6.35, 8.94], [-4.26, 3.46, 9.17], [-1.01, 7.47, 10.33], [-2.01, 4.65, 10.37], [-2.66, 6.46, 10.85], [-1.01, 0.77, 11.19], [-5.36, 3.26, 11.53], [-4.29, 5.73, 11.76], [0.0, 7.42, 12.07], [-3.27, 1.88, 12.57], [-6.95, 6.39, 12.59], [-3.68, 10.35, 13.95], [0.61, 7.5, 13.97], [-2.66, 1.96, 14.47], [-3.68, 3.65, 14.78], [-2.66, 6.12, 15.07], [-1.64, 8.6, 15.35], [-2.66, 10.29, 15.67], [-5.93, 4.75, 16.16], [-1.64, 1.9, 16.18], [-3.68, 5.85, 17.55], [-4.7, 3.0, 17.56], [-5.31, 4.83, 18.06], [-6.33, 6.52, 18.38], [-2.66, 1.63, 18.66], [-1.64, 4.1, 18.94], [-2.66, 5.79, 19.26], [2.04, 7.62, 19.76], [-4.29, 4.77, 19.78], [-1.02, 8.73, 21.14], [-7.36, 5.87, 21.16], [-2.66, 7.71, 21.66], [-1.01, 2.04, 21.98], [-5.35, 4.49, 22.26], [-4.28, 6.96, 22.58], [0.0, 8.7, 22.86], [-3.3, 3.16, 23.4], [-1.65, 7.69, 23.41], [-6.28, 4.13, 24.85], [-1.97, 1.44, 24.74], [-2.68, 3.22, 25.3], [-3.72, 4.86, 25.82], [-2.72, 7.33, 25.8], [-4.27, 2.38, 26.16], [-5.39, 4.03, 26.61], [-6.01, 5.76, 27.32], [-1.5, 3.21, 26.9], [-6.13, 10.28, 49.14], [-6.4, 4.58, 49.21], [-7.64, 6.49, 47.2], [-7.69, 11.97, 47.16], [-6.3, 10.18, 44.78], [-8.95, 8.34, 44.78], [-4.97, 2.81, 42.57], [-4.97, 8.34, 42.57], [-6.3, 10.18, 40.35], [-8.95, 8.34, 40.35], [-7.63, 6.49, 38.14], [-4.97, 8.34, 38.14], [-6.3, 10.18, 35.92], [-6.3, 4.65, 35.92], [-7.63, 6.6, 33.76], [-5.03, 8.33, 33.86], [-6.18, 10.02, 31.35], [-8.91, 8.27, 31.49], [-6.99, 6.45, 29.05], [-4.74, 8.27, 29.41], [-11.44, 6.6, 49.14], [-9.06, 8.26, 49.21], [-10.29, 10.17, 47.2], [0.28, 0.91, 47.16], [-11.61, 6.49, 44.78], [1.67, 4.65, 44.78], [-7.63, 6.49, 42.57], [-7.63, 12.02, 42.57], [-11.61, 6.49, 40.35], [1.67, 4.65, 40.35], [-10.28, 10.18, 38.14], [-7.63, 12.02, 38.14], [-11.61, 6.49, 35.92], [-8.95, 8.34, 35.92], [-10.1, 10.16, 33.6], [-7.64, 11.99, 33.77], [-11.57, 6.58, 31.28], [-11.55, 11.92, 31.26], [-9.99, 10.19, 29.15], [-7.52, 11.85, 29.33], [-0.82, 2.91, 49.14], [1.57, 4.58, 49.21], [0.33, 6.49, 47.2], [-2.38, 4.6, 47.16], [-0.98, 2.81, 44.78], [-0.98, 8.34, 44.78], [-10.28, 10.18, 42.57], [0.34, 0.97, 42.57], [-0.98, 2.81, 40.35], [-0.98, 8.34, 40.35], [0.34, 6.49, 38.14], [0.34, 0.97, 38.14], [-0.98, 2.81, 35.92], [1.67, 4.65, 35.92], [0.52, 6.51, 33.74], [-12.94, 8.28, 33.73], [-0.9, 2.85, 31.36], [-1.08, 8.52, 31.45], [0.38, 6.53, 29.35], [0.23, 0.92, 29.3], [-3.47, 6.6, 49.14], [-1.09, 8.26, 49.21], [-4.98, 2.8, 47.2], [-5.04, 8.28, 47.16], [-3.64, 6.49, 44.78], [-6.3, 4.65, 44.78], [0.34, 6.49, 42.57], [-2.31, 4.65, 42.57], [-3.64, 6.49, 40.35], [-6.3, 4.65, 40.35], [-4.97, 2.81, 38.14], [-2.31, 4.65, 38.14], [-3.64, 6.49, 35.92], [-0.98, 8.34, 35.92], [-4.85, 2.84, 33.81], [-2.35, 4.59, 33.85], [-3.55, 6.61, 31.53], [-6.3, 4.66, 31.36], [-4.69, 3.16, 29.49], [-2.36, 4.82, 29.53]], "relaxed_positions_A": [[-6.38, 11.77, 6.82], [-7.58, 9.02, 6.79], [-7.93, 10.71, 7.5], [-8.96, 12.43, 7.53], [-5.44, 7.72, 7.82], [-4.34, 10.11, 8.33], [-7.97, 4.48, 8.48], [-8.58, 6.35, 8.94], [-6.91, 10.83, 9.17], [-6.32, 7.47, 10.33], [-7.32, 4.65, 10.37], [-7.97, 6.46, 10.85], [-3.67, 8.14, 11.19], [-8.01, 10.63, 11.53], [-9.61, 5.73, 11.76], [-5.31, 7.42, 12.07], [-5.93, 9.25, 12.57], [-9.61, 13.77, 12.59], [-8.99, 10.35, 13.95], [-4.7, 7.5, 13.97], [-5.31, 9.33, 14.47], [-6.33, 11.02, 14.78], [-7.97, 6.12, 15.07], [-6.95, 8.6, 15.35], [-7.97, 10.29, 15.67], [-8.58, 12.12, 16.16], [-4.29, 9.27, 16.18], [-8.99, 5.85, 17.55], [-7.36, 10.37, 17.56], [-7.97, 12.2, 18.06], [-11.65, 6.52, 18.38], [-5.31, 9.0, 18.66], [-6.95, 4.1, 18.94], [-7.97, 5.79, 19.26], [-3.27, 7.62, 19.76], [-6.95, 12.14, 19.78], [-6.33, 8.73, 21.14], [-10.01, 13.24, 21.16], [-7.97, 7.71, 21.66], [-3.68, 9.38, 21.98], [-7.91, 11.86, 22.23], [-9.59, 6.99, 22.58], [-5.31, 8.65, 22.86], [-5.87, 10.47, 23.37], [-6.95, 7.61, 23.36], [-8.95, 11.66, 24.63], [-4.78, 8.65, 24.79], [-5.34, 10.52, 25.32], [-8.87, 4.91, 25.49], [-8.07, 7.37, 25.73], [-7.11, 9.97, 26.1], [-7.94, 11.82, 26.38], [-10.99, 6.29, 26.56], [-4.41, 10.31, 27.03], [-11.69, 11.77, 6.82], [0.39, 1.65, 6.79], [0.04, 3.34, 7.5], [-0.99, 5.06, 7.53], [-10.75, 7.72, 7.82], [-9.65, 10.11, 8.33], [-10.63, 11.86, 8.48], [2.05, 6.35, 8.94], [1.06, 3.46, 9.17], [-11.63, 7.47, 10.33], [-9.98, 12.02, 10.37], [-10.63, 13.83, 10.85], [-8.99, 8.14, 11.19], [-0.04, 3.26, 11.53], [1.02, 5.73, 11.76], [-10.63, 7.42, 12.07], [-11.24, 9.25, 12.57], [-1.64, 6.39, 12.59], [-1.02, 2.98, 13.95], [-10.01, 7.5, 13.97], [-10.63, 9.33, 14.47], [-11.65, 11.02, 14.78], [-10.63, 13.5, 15.07], [-12.26, 8.6, 15.35], [0.0, 2.92, 15.67], [-0.61, 4.75, 16.16], [-9.61, 9.27, 16.18], [1.64, 5.85, 17.55], [0.61, 3.0, 17.56], [0.0, 4.83, 18.06], [-1.02, 6.52, 18.38], [-10.63, 9.0, 18.66], [-9.61, 11.47, 18.94], [-10.63, 13.16, 19.26], [-8.58, 7.62, 19.76], [1.02, 4.77, 19.78], [-11.65, 8.73, 21.14], [-2.04, 5.87, 21.16], [0.0, 0.33, 21.66], [-8.98, 9.39, 21.96], [0.01, 4.52, 22.23], [1.02, 7.0, 22.53], [-10.62, 8.68, 22.84], [-11.22, 10.51, 23.27], [-12.26, 7.67, 23.37], [-1.21, 4.47, 24.68], [-10.01, 8.84, 24.74], [-10.58, 10.7, 25.14], [1.59, 4.98, 25.21], [-13.19, 7.39, 25.84], [-12.21, 10.0, 26.09], [-0.01, 4.26, 26.19], [0.04, 5.82, 27.29], [-9.7, 10.86, 26.94], [-3.72, 4.4, 6.82], [-2.27, 9.02, 6.79], [-5.27, 3.34, 7.5], [-6.31, 5.06, 7.53], [-0.12, 7.72, 7.82], [-1.68, 2.74, 8.33], [-2.66, 4.48, 8.48], [-3.27, 6.35, 8.94], [-4.26, 3.46, 9.17], [-1.01, 7.47, 10.33], [-2.01, 4.65, 10.37], [-2.66, 6.46, 10.85], [-1.01, 0.77, 11.19], [-5.36, 3.26, 11.53], [-4.29, 5.73, 11.76], [0.0, 7.42, 12.07], [-3.27, 1.88, 12.57], [-6.95, 6.39, 12.59], [-3.68, 10.35, 13.95], [0.61, 7.5, 13.97], [-2.66, 1.96, 14.47], [-3.68, 3.65, 14.78], [-2.66, 6.12, 15.07], [-1.64, 8.6, 15.35], [-2.66, 10.29, 15.67], [-5.93, 4.75, 16.16], [-1.64, 1.9, 16.18], [-3.68, 5.85, 17.55], [-4.7, 3.0, 17.56], [-5.31, 4.83, 18.06], [-6.33, 6.52, 18.38], [-2.66, 1.63, 18.66], [-1.64, 4.1, 18.94], [-2.66, 5.79, 19.26], [2.04, 7.62, 19.76], [-4.29, 4.77, 19.78], [-1.02, 8.73, 21.14], [-7.36, 5.87, 21.16], [-2.66, 7.71, 21.66], [-1.02, 2.04, 21.96], [-5.38, 4.5, 22.36], [-4.28, 6.97, 22.56], [0.0, 8.69, 22.86], [-3.31, 3.14, 23.37], [-1.64, 7.66, 23.39], [-6.28, 4.1, 24.89], [-1.97, 1.43, 24.72], [-2.74, 3.21, 25.29], [-3.75, 4.85, 25.76], [-2.73, 7.31, 25.8], [-4.28, 2.34, 26.14], [-5.4, 4.03, 26.71], [-6.15, 5.8, 27.27], [-1.51, 3.18, 26.86], [-6.16, 10.24, 49.11], [-6.43, 4.54, 49.18], [-7.67, 6.45, 47.17], [-7.72, 11.93, 47.13], [-6.33, 10.14, 44.75], [-8.99, 8.3, 44.75], [-5.0, 2.77, 42.54], [-5.0, 8.3, 42.54], [-6.33, 10.14, 40.32], [-8.99, 8.3, 40.32], [-7.66, 6.46, 38.1], [-5.0, 8.3, 38.1], [-6.33, 10.14, 35.89], [-6.33, 4.61, 35.89], [-7.6, 6.58, 33.72], [-5.05, 8.3, 33.78], [-6.13, 10.01, 31.3], [-8.93, 8.32, 31.47], [-6.96, 6.47, 29.06], [-4.65, 8.27, 29.36], [-11.48, 6.56, 49.11], [-9.09, 8.22, 49.18], [-10.33, 10.14, 47.17], [0.25, 0.87, 47.13], [-11.64, 6.46, 44.75], [1.64, 4.61, 44.75], [-7.66, 6.46, 42.54], [-7.66, 11.98, 42.54], [-11.64, 6.46, 40.32], [1.64, 4.61, 40.32], [-10.31, 10.14, 38.1], [-7.66, 11.98, 38.1], [-11.64, 6.46, 35.89], [-8.99, 8.3, 35.89], [-10.08, 10.17, 33.6], [-7.65, 11.97, 33.72], [-11.57, 6.62, 31.29], [-11.6, 12.0, 31.29], [-10.02, 10.25, 29.16], [-7.51, 11.86, 29.27], [-0.85, 2.87, 49.11], [1.54, 4.54, 49.18], [0.3, 6.45, 47.17], [-2.41, 4.56, 47.13], [-1.02, 2.77, 44.75], [-1.02, 8.3, 44.75], [-10.31, 10.14, 42.54], [0.31, 0.93, 42.54], [-1.02, 2.77, 40.32], [-1.02, 8.3, 40.32], [0.31, 6.46, 38.1], [0.31, 0.93, 38.1], [-1.02, 2.77, 35.89], [1.64, 4.61, 35.89], [0.5, 6.53, 33.68], [-12.98, 8.28, 33.66], [-0.91, 2.83, 31.32], [-0.97, 8.36, 31.61], [0.35, 6.54, 29.33], [0.27, 0.95, 29.31], [-3.51, 6.56, 49.11], [-1.12, 8.22, 49.18], [-5.01, 2.76, 47.17], [-5.07, 8.24, 47.13], [-3.67, 6.46, 44.75], [-6.33, 4.61, 44.75], [0.31, 6.46, 42.54], [-2.34, 4.61, 42.54], [-3.67, 6.46, 40.32], [-6.33, 4.61, 40.32], [-5.0, 2.77, 38.1], [-2.34, 4.61, 38.1], [-3.67, 6.46, 35.89], [-1.02, 8.3, 35.89], [-4.8, 2.84, 33.78], [-2.34, 4.59, 33.81], [-3.53, 6.57, 31.5], [-6.28, 4.65, 31.33], [-4.68, 3.04, 29.49], [-2.36, 4.78, 29.47]], "largest_force_eV_per_A": 0.158}, "notes_on_the_results": {"warnings": ["Over the whole zone, and with spin–orbit coupling, HSE06 leaves SnTe next to no gap, so it has no band edges to line up.", "The joined cell has next to no gap in r²SCAN, so the offsets depend on how the states there are filled."], "why_null": "Values of hse06_gap_eV, bare_ionisation_energy_eV, bare_electron_affinity_eV, valence_offset_eV, conduction_offset_eV and alignment that aren't known to be sound are left out."}, "run_times": ["structure search with the learned potential PET-MAD and D3 (242 atoms): 687 s on 16 vCPUs (Intel Xeon).", "r²SCAN+rVV10 potentials and edges of a bulk crystal in our DFT code, 2 runs (2 to 9 atoms): 4 to 5 s each on 16 vCPUs (AMD EPYC).", "HSE06 band edges of a bulk crystal in our DFT code, 2 runs (2 to 9 atoms): 4 to 8 s each on 16 vCPUs (AMD EPYC).", "r²SCAN+rVV10 relaxation of a slab in our DFT code, 3 runs (80 to 242 atoms): 263 to 2,705 s each on 16 vCPUs (Intel Xeon).", "r²SCAN+rVV10 single point of a slab in our DFT code (242 atoms): 407 s on 60 vCPUs (Intel Xeon).", "r²SCAN+rVV10 single point of a slab in our DFT code, 2 runs (80 to 162 atoms): 108 to 229 s each on 16 vCPUs (Intel Xeon).", "HSE06 band edges of BaSb₂O₆, at listed points and over the zone, in our DFT code (9 atoms): 14 s on 16 vCPUs (AMD EPYC).", "HSE06 band edges of SnTe, at listed points and over the zone, in our DFT code (2 atoms): 7 s on 16 vCPUs (AMD EPYC).", "HSE06 band edges of SnTe over the zone, without and with spin–orbit coupling, each started from r²SCAN, in our DFT code (2 atoms): 16 s on 16 vCPUs (Intel Xeon)."]}